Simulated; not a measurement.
{"property": "local vibrational modes of a defect", "host": "3C-SiC", "formula": "SiC", "defect": "a vacancy of Si paired with an interstitial H", "symbol": "v_Si–H_i", "charge": "-1", "space_group_of_the_host": "F-43m", "series": ["Local modes of an interstitial H paired with another defect, in 3C-SiC", "Local modes of v_Si–H_i in 3C-SiC, by charge", "Local modes of v_Si–H_i(-1) across hosts"], "method": "Every value is calculated by DFT, and not measured, in the plane-wave PAW program VASP 6.6.1, and is in the meta-GGA r²SCAN unless it's under another method's name. The cell has 90 sites, on the lattice of r²SCAN in our DFT code, with one mean-value k-point, a cutoff of 500 eV and the PAW files C_GW_new, H_GW and Si. Its charge has a uniform background, and its forces no correction for that. Each run began with a rough one in PBEsol, from neutral atoms, whose mismatch in charge can set off a BRMIX warning there. The form and spin that it starts from were the lowest at this charge in HSE06, in a search of many sites, shapes and spins in our DFT code, on an earlier build, in which this charge is stable for some Fermi levels. That leaves out states whose carrier spreads into the host's bands. Such a search misses a lower form in about 4% of cases. r²SCAN relaxed that start, and moved the light atom (H#1) by ±0.02 Å along three axes. The other force constants began as the perfect supercell's in r²SCAN, with guessed springs for new bonds. Those that a local mode needs were then calculated, by further moves along it, until at least 95% of it lay along calculated moves. That analysis is by our own code. To compare methods, the screened hybrid HSE06 and the GGAs PBEsol and RPBE were each set to relax the defect in that cell, and to move it there along the highest of those modes, up to three (only the highest of a degenerate set), allowing for a small change in their shape. All keep that one lattice. Each method's own would change its values. A stretch's anharmonic levels solve Schrödinger's equation on r²SCAN's curve along that mode alone. That leaves out its coupling to bends, rotation and the neighbours' own motion, which matters most for H between two atoms or in a strong hydrogen bond. There is no dispersion term, spin–orbit coupling, temperature or zero-point expansion of the lattice.", "lab_check": "For modes of H, r²SCAN passed a check against 43 measured lines, mostly stretches, in Si, Ge, III–V and II–VI compounds and oxides. Taking the anharmonic fundamental where one is given, it was 3.3% off on average and 12% at worst, and its changes between defects in one host were 15% off, with the right sign in all 61 that were over 3%. Ten of those stretches have only a harmonic value, which was 5% too high on average. With the same anharmonic shifts, HSE06 was about 4% off (mostly too high), PBEsol 6% (mostly too low) and RPBE 3%. Over both H and heavier atoms, 45 isotope shifts were 4.6% off. Most of the measured lines were read in abstracts, reviews and tables, and no mode in a gap of the host's bands was among them.", "known_error": "In 95 defects in oxides, nitrides and other crystals with wide gaps, a cell of about twice this size changed local modes by 0.5% on average and 2.6% at most, but for one that relaxed otherwise. A 2×2×2 k-mesh changed those of about 120 defects by 0.2% on average and 3% at most. Harder PAW files at 950 eV changed 115 defects' modes by 0.5% on average and 7% at most. Moving every atom changed three defects' by at most 0.2%. A mode near a band's edge can count as local in one cell and not in another, and one can be missed if it's weakly localised, above all in a gap, or if it lies mostly on a displaced neighbour. Under 1,000 cm⁻¹ HSE06's values, which come from its forces, are now and then rough. ", "definitions": "A local mode here lies outside the perfect crystal's phonon bands (over 1% above their top, or in a gap and 2.5% clear of them), and has at least 30% of its kinetic energy on the light atoms and their neighbours. The defect's other atoms may have modes of their own, which are given apart, and only where they were calculated and lie over 2% above the bands. The point group is that of the atoms within about 3 Å of the defect, to 0.05 Å. Modes that it makes degenerate are given as one, at their mean, since the cell's shape and its k-points can split them, and can lower the point group too. Wavenumbers are harmonic unless they're called anharmonic, and are for each element's commonest isotope. Whether a mode shows in infrared absorption or Raman scattering isn't calculated. A light atom's force constants and own wavenumbers are with every other atom held, along its three principal axes, and aren't lines of a spectrum. Its quartiles are those of the wavenumbers among which its kinetic energy along that axis is shared once all atoms move. Inside the host's bands these are rough, since they rest mostly on the perfect crystal's force constants, and are no sharp lines. A small v is a vacancy.", "structure_in_r²SCAN": {"shape": "One H lies between the sites, with 1 C at 1.10 Å. A 4-fold site of Si is empty, 0.90 Å from the H.", "point_group": "C3v", "atoms_Å": {"H#1": "0.000 0.000 0.000", "C#2": "-0.630 -0.634 0.635", "C#3": "1.708 1.704 0.656", "C#4": "-0.644 1.697 -1.698", "C#5": "1.707 -0.655 -1.704"}, "largest_force_left_eV/Å": 0.005}, "electrons_in_r²SCAN": {"net_spin_μB": 2, "moments_in_the_atoms'_spheres_μB": {"C#3": 0.32, "C#4": 0.3, "C#5": 0.33}, "least_gap_within_one_spin_at_the_k_point_eV": 1.1, "energies_of_other_net_spins_above_it_unrelaxed_eV": {"0 μB, with every electron paired (opposed spins weren't tried, and may lie lower)": 0.7, "4 μB": 2.01}}, "top_of_the_host's_phonon_bands_in_r²SCAN": "965 cm⁻¹, from the force constants of a perfect cell of 216 sites. Those lack the long-range field of the longest longitudinal optical waves, which may lie higher, or in a gap. Without that field a gap among the optical bands can also close, and a mode in it then isn't listed.", "local_modes": [{"r²SCAN_wavenumber_cm⁻¹": 3005, "degeneracy": 1, "lies": "211% above the host's phonon bands", "motion": "It mainly stretches C#2–H#1.", "shares_of_its_kinetic_energy": {"H#1": 0.93, "C#2": 0.07}, "moves_for_a_longest_of_1": {"H#1": "0.58 0.58 -0.58", "C#2": "-0.05 -0.05 0.05"}, "changes_of_bonds_with_those_moves": {"H#1–C#2": 1.08}, "direction_of_H#1's_move": "0° from a ⟨111⟩ direction", "isotopes_in_r²SCAN": [{"change": "D in place of H at H#1", "wavenumber_cm⁻¹": 2203, "shift_cm⁻¹": -801.7, "ratio_of_H's_to_D's": 1.364}, {"change": "¹³C in place of ¹²C at C#2", "wavenumber_cm⁻¹": 2996, "shift_cm⁻¹": -8.3}], "anharmonic_in_r²SCAN": {"fundamental_cm⁻¹": 2861, "change_from_the_harmonic_%": -4.8, "first_overtone_cm⁻¹": 5571, "fundamental_with_D_cm⁻¹": 2126, "ratio_of_H's_to_D's": 1.345, "change_in_C#2–H#1_in_Å_and_energy_in_eV": ["-0.280 2.214", "-0.140 0.402", "0.000 0.000", "0.140 0.230", "0.280 0.707", "0.419 1.230"]}, "by_method_cm⁻¹": {"r²SCAN": 3005, "HSE06": 3025, "PBEsol": 2883, "RPBE": 2969}, "methods'_range_as_%_of_their_mean": 4.8}, {"r²SCAN_wavenumber_cm⁻¹": 1031, "degeneracy": 2, "split_in_this_cell_into_cm⁻¹": [1032, 1029], "lies": "7% above the host's phonon bands", "motion": "H#1 moves across its bond to C#2: a bend, or wag.", "shares_of_its_kinetic_energy": {"H#1": 0.71, "C#2": 0.23}, "isotopes_in_r²SCAN": [{"change": "D in place of H at H#1", "no_value": "It then mixes with other modes, or no longer counts as local."}], "by_method_cm⁻¹": {"r²SCAN": 1032, "HSE06": 1032, "PBEsol": 977, "RPBE": 1000}, "methods'_range_as_%_of_their_mean": 5.5}], "light_atoms_in_r²SCAN": [{"atom": "H#1", "neighbours_Å": {"C#2": 1.096}, "principal_axes": [{"axis": "-0.58 -0.58 0.58", "force_constant_eV/Å²": 31.1, "own_wavenumber_cm⁻¹": 2899, "quartiles_cm⁻¹": [3000, 3000, 3000]}, {"axis": "0.05 0.68 0.73", "force_constant_eV/Å²": 3.44, "own_wavenumber_cm⁻¹": 963, "quartiles_cm⁻¹": [820, 1030, 1030]}, {"axis": "-0.82 0.45 -0.37", "force_constant_eV/Å²": 3.4, "own_wavenumber_cm⁻¹": 957, "quartiles_cm⁻¹": [820, 1030, 1030]}], "harmonic_zero_point_energy_saved_by_D_meV": 85}], "bonds_by_method_Å": {"H#1–C#2": {"r²SCAN": 1.096, "HSE06": 1.097, "PBEsol": 1.112, "RPBE": 1.101}}, "host_crystal": {"primitive_cell_Å": ["2.1783 -2.1783 0.0000", "-2.1783 0.0000 -2.1783", "2.1783 2.1783 0.0000"], "supercell_matrices": {"90 sites": [[1, 2, 4], [-1, 3, 1], [-4, -3, -2]]}}, "run_times": ["r²SCAN relaxation, force constants and local modes, in VASP, in the small cell (90 atoms): 2,359 s on 16 vCPUs (Intel Xeon).", "HSE06 relaxation and displacements, in VASP, in the small cell (90 atoms): 1,122 s on 32 vCPUs (AMD EPYC).", "PBEsol relaxation and displacements, in VASP, in the small cell (90 atoms): 257 s on 16 vCPUs (Intel Xeon).", "RPBE relaxation and displacements, in VASP, in the small cell (90 atoms): 483 s on 16 vCPUs (AMD EPYC).", "r²SCAN single point at another spin, in VASP, in the small cell, 2 runs (90 atoms): 76 to 147 s each on 16 vCPUs (AMD EPYC, Intel Xeon)."]}